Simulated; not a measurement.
{"series": "Al clusters on bare WC(0001), ending in W", "what_changes": "the number of atoms", "about": "These values are gathered from the members' own records, and the series may have further members that aren't given here. A pair of members is compared in the methods that have both. The methods disagree on it if two put it in opposite orders, each by more than any stated margin, and it's otherwise too close to tell if one is within that margin. Signs are counted likewise. A percentage is null where the mean size is within the margin. Agreement between methods doesn't show that they're right.", "quantities": [{"quantity": "binding of the last atom, against a lone adatom, in eV", "methods_and_checks": ["Slab DFT in our DFT code, on the lowest flat and heaped clusters that a search with learned potentials and DFT found. Each semilocal method relaxed those, and any hybrid's or VASP's values are single points. A positive binding is a gain. One that breaks or much stretches a bond of the slab counts as reacted, and is used only where no other was found, or where most clusters react. A cluster is heaped if an atom sits on top of others, or stands over 1.2 Å above one and clearly further from the slab, so an upright one counts. Any other is called flat, and can be tilted, puckered or even three-dimensional. Either may be a saddle. This method missed our own marks against measurements. In r²SCAN+rVV10, dimers' binding on metals had a median error of 47% (0.09 eV; always guessing the measured median gives 34%), too strong in 6 of 14, with the right sign in 10 of 11 changes over 0.1 eV. Lone atoms' binding, nearly all on metals, had a median error of 26% (0.53 eV; always guessing the measured median gives 15%), too strong in 21 of 26, with the right sign in 48 of 62 changes over 0.1 eV. Whether the flat cluster of six is the lower gave the observed wetting in 50 of 59 pairs, and wrongly said 'wets' in 9 and 'does not wet' in 0, while guessing that metals alone are wetted gets 50. No nitride, silica or passivated face was among these. The search can miss a form's lowest cluster, and the slab, its mesh or a sheet's cell can be too small. A search of twice the effort from another seed, on 25 random pairs whose surface mostly stays intact, ended over 0.1 eV lower for 8 of 129 structures and as much higher for 1 (by at most 1.2 eV, or 11% of that one's binding against free atoms). It found 6 forms that the first hadn't, and missed 3. With a denser mesh (and a metal one layer thicker) or a wider sheet, the binding per atom of 12 clusters of four against free atoms moved by at most 0.09 eV (2%). Heaped less flat moved by at most 0.11 eV (10% of its mean size), but for one case whose new search missed the lowest heap, by 2.0 eV."], "members": [{"member": "2 atoms", "note": "In PBEsol and RPBE a structure is from another search.", "r²SCAN+rVV10": 0.88, "RPBE": 0.86, "PBEsol": 0.95}, {"member": "3 atoms", "note": "In PBEsol and RPBE a structure is from another search.", "r²SCAN+rVV10": 1.57, "RPBE": 1.49, "PBEsol": 1.65}, {"member": "4 atoms", "note": "In PBEsol and RPBE a structure is from another search. Its own record lists doubts.", "r²SCAN+rVV10": 1.0, "RPBE": 0.9, "PBEsol": 0.99}, {"member": "5 atoms", "note": "In PBEsol and RPBE a structure is from another search. Its own record lists doubts.", "r²SCAN+rVV10": 1.18, "RPBE": 1.24, "PBEsol": 1.35}, {"member": "6 atoms", "note": "In PBEsol and RPBE a structure is from another search. Its own record lists doubts.", "r²SCAN+rVV10": 1.7, "RPBE": 1.53, "PBEsol": 1.66}], "agreement": {"margin": 0.05, "all methods": {"on_each_member's_sign": {"agree": 5, "disagree": 0}, "on_each_pair's_order": {"agree": 8, "disagree": 0, "too_close_to_tell": 2}}, "RPBE against r²SCAN+rVV10": {"on_each_member's_sign": {"agree": 5, "disagree": 0}, "on_each_pair's_order": {"agree": 8, "disagree": 0, "too_close_to_tell": 2}, "mean_difference": -0.062, "mean_absolute_difference_as_percent_of_the_mean_size": 6.8, "mean_absolute_difference_in_changes_between_members_as_percent_of_their_mean_size": 24.4}, "PBEsol against r²SCAN+rVV10": {"on_each_member's_sign": {"agree": 5, "disagree": 0}, "on_each_pair's_order": {"agree": 8, "disagree": 0, "too_close_to_tell": 2}, "mean_difference": 0.054, "mean_absolute_difference_as_percent_of_the_mean_size": 5.8, "mean_absolute_difference_in_changes_between_members_as_percent_of_their_mean_size": 23.1}}}, {"quantity": "energy per atom over the bulk metal, in eV", "methods_and_checks": ["Slab DFT in our DFT code, on the lowest flat and heaped clusters that a search with learned potentials and DFT found. Each semilocal method relaxed those, and any hybrid's or VASP's values are single points. A positive binding is a gain. One that breaks or much stretches a bond of the slab counts as reacted, and is used only where no other was found, or where most clusters react. A cluster is heaped if an atom sits on top of others, or stands over 1.2 Å above one and clearly further from the slab, so an upright one counts. Any other is called flat, and can be tilted, puckered or even three-dimensional. Either may be a saddle. This method missed our own marks against measurements. In r²SCAN+rVV10, dimers' binding on metals had a median error of 47% (0.09 eV; always guessing the measured median gives 34%), too strong in 6 of 14, with the right sign in 10 of 11 changes over 0.1 eV. Lone atoms' binding, nearly all on metals, had a median error of 26% (0.53 eV; always guessing the measured median gives 15%), too strong in 21 of 26, with the right sign in 48 of 62 changes over 0.1 eV. Whether the flat cluster of six is the lower gave the observed wetting in 50 of 59 pairs, and wrongly said 'wets' in 9 and 'does not wet' in 0, while guessing that metals alone are wetted gets 50. No nitride, silica or passivated face was among these. The search can miss a form's lowest cluster, and the slab, its mesh or a sheet's cell can be too small. A search of twice the effort from another seed, on 25 random pairs whose surface mostly stays intact, ended over 0.1 eV lower for 8 of 129 structures and as much higher for 1 (by at most 1.2 eV, or 11% of that one's binding against free atoms). It found 6 forms that the first hadn't, and missed 3. With a denser mesh (and a metal one layer thicker) or a wider sheet, the binding per atom of 12 clusters of four against free atoms moved by at most 0.09 eV (2%). Heaped less flat moved by at most 0.11 eV (10% of its mean size), but for one case whose new search missed the lowest heap, by 2.0 eV."], "members": [{"member": "2 atoms", "note": "In PBEsol and RPBE a structure is from another search.", "r²SCAN+rVV10": -0.16, "RPBE": -0.05, "PBEsol": -0.1}, {"member": "3 atoms", "note": "In PBEsol and RPBE a structure is from another search.", "r²SCAN+rVV10": -0.54, "RPBE": -0.4, "PBEsol": -0.49}, {"member": "4 atoms", "note": "In PBEsol and RPBE a structure is from another search. Its own record lists doubts.", "r²SCAN+rVV10": -0.59, "RPBE": -0.43, "PBEsol": -0.52}, {"member": "5 atoms", "note": "In PBEsol and RPBE a structure is from another search. Its own record lists doubts.", "r²SCAN+rVV10": -0.65, "RPBE": -0.52, "PBEsol": -0.62}, {"member": "6 atoms", "note": "In PBEsol and RPBE a structure is from another search. Its own record lists doubts.", "r²SCAN+rVV10": -0.78, "RPBE": -0.63, "PBEsol": -0.73}], "agreement": {"margin": 0.04, "all methods": {"on_each_member's_sign": {"agree": 5, "disagree": 0}, "on_each_pair's_order": {"agree": 9, "disagree": 0, "too_close_to_tell": 1}}, "RPBE against r²SCAN+rVV10": {"on_each_member's_sign": {"agree": 5, "disagree": 0}, "on_each_pair's_order": {"agree": 9, "disagree": 0, "too_close_to_tell": 1}, "mean_difference": 0.138, "mean_absolute_difference_as_percent_of_the_mean_size": 25.4, "mean_absolute_difference_in_changes_between_members_as_percent_of_their_mean_size": 8.9}, "PBEsol against r²SCAN+rVV10": {"on_each_member's_sign": {"agree": 5, "disagree": 0}, "on_each_pair's_order": {"agree": 9, "disagree": 0, "too_close_to_tell": 1}, "mean_difference": 0.052, "mean_absolute_difference_as_percent_of_the_mean_size": 9.6, "mean_absolute_difference_in_changes_between_members_as_percent_of_their_mean_size": 6.7}}}]}